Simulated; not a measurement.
{"material": "Fm-3m CaF₂(111) on R-3c CaCO₃(0001)", "family": "junctions of semiconductors and insulators", "design": {"substrate": "CaCO3", "film": "CaF2", "fit": 1}, "method": "One abrupt interface between two stoichiometric slabs in vacuum, at 0 K, with the film strained to the substrate. Indices are on the axes of each space group's standard setting. Each crystal was relaxed beforehand in r²SCAN+rVV10 in VASP. The learned potential PET-MAD ranked its faces and endings, and with D3 chose the arrangement, and but for magnetic metals and some other magnets set the film's thinning and inner displacements and each slab's far face, which DFT holds as they are. r²SCAN+rVV10 in our DFT code (PAW, 480 eV, dipole correction) relaxed up to 6 Å on each side of the interface, and the same atoms of each slab alone, for up to three pairs of endings. The values are those of the pair with the highest work of separation less the cost of its two cuts, which is the potential's less what the bare slabs gain in DFT. Band edges are those of the unstrained bulk crystals in HSE06, plus any spin–orbit shift from r²SCAN in VASP, lined up by the atoms' potentials in each slab's middle, and followed to the interface along any field there.", "check_against_measurements": {"summary": "The valence offsets were compared with published measurements on 103 pairs, whatever face was measured, and the conduction offsets on 40, many of them derived from measured gaps. They were 0.91 and 0.93 eV off (root mean square). Half of the valence offsets were within 0.38 eV, but 19 missed by over 1 eV, and the worst by 3.9 eV. Sorted afterwards, those with a face that is said to be made neutral by a partly filled plane, or with a warning of a field, did no better than predicting no change, and those with a gap of over 6 eV were about 1.2 eV off. The work and the dipole are unchecked. About a fifth of the library was added after this comparison: most of its magnets, ordered alloys and semimetals, every crystal of over 24 atoms, and those with Pr, Nd or a noble gas.", "properties": {"valence offset": {"bar": "missed, with a mean error in a change of 0.92 eV, against a bar of 0.35 and 1.76 for predicting no change", "least_change_taken_as_resolved": "0.95 eV"}, "conduction offset": {"bar": "missed, with a mean error in a change of 0.70 eV, against a bar of 0.35 and 1.42 for predicting no change", "least_change_taken_as_resolved": "0.95 eV"}}}, "known_limit": "Our DFT code often warns that a k-mesh, which is shifted off Γ, lacks the crystal's symmetry. For 107 bulk crystals with that warning, the HSE06 gaps were within 0.1 eV of VASP's. Its effect on the slabs is untested.", "warnings": ["Nothing tests how far the two crystals would react in time, or whether this interface could be grown. Other faces, endings or oxygen contents can give very different values."], "caution": "Some of these results are doubtful; see the notes after them.", "substrate": {"formula": "CaCO3", "space_group": "R-3c", "lattice_lengths_A": [5.006, 5.006, 16.782], "face": "(0001)", "cells_in_the_ending": 2, "outer_planes_before_relaxing": "CO₃, Ca₂ at 1.4 Å, C₂O₆ at 2.8 Å", "on_the_relaxed_bare_face": "each element's outermost atom lies at a depth of 0.0 Å for O, 0.1 Å for C and 1.0 Å for Ca", "hse06_gap_eV": 7.13, "r2scan_rvv10_gap_without_spin_orbit_coupling_eV": 5.76, "spin_orbit_coupling_included": false, "bare_ionisation_energy_eV": 7.47, "bare_electron_affinity_eV": 0.34}, "film": {"formula": "CaF2", "space_group": "Fm-3m", "lattice_lengths_A": [5.427, 5.427, 5.427], "face": "(111)", "cells_in_the_ending": 1, "outer_planes_before_relaxing": "F, Ca at 0.8 Å, F at 1.6 Å", "on_the_relaxed_bare_face": "each element's outermost atom lies at a depth of 0.0 Å for F and 0.8 Å for Ca", "note": "The lattice lengths are the unstrained crystal's, and the bare levels the strained film's.", "hse06_gap_eV": 9.49, "r2scan_rvv10_gap_without_spin_orbit_coupling_eV": 7.94, "spin_orbit_coupling_included": false, "bare_ionisation_energy_eV": 9.8, "bare_electron_affinity_eV": 0.31}, "fit": "7 cells of CaF₂(111) on 4 of CaCO₃(0001), with [3-1-2] along [1-210], in 86.8 Å² and 266 atoms; the film is strained by −1.4% and −1.4% in the plane and +1.5% along its normal", "values": {"valence_offset_eV": -2.39, "conduction_offset_eV": -0.03, "work_of_separation_J_per_m2": 0.72, "shortest_distance_across_A": 2.23, "interface_dipole_eV": -0.06, "alignment": "between types I and II, as the two conduction edges are nearly level"}, "standard_errors": {}, "definitions": {"valence_offset_eV": "The film's valence edge less the substrate's.", "conduction_offset_eV": "The film's conduction edge less the substrate's.", "work_of_separation_J_per_m2": "The energy to part the interface into two relaxed slabs, with the film still strained.", "shortest_distance_across_A": "The shortest distance between an atom of the substrate and one of the film.", "interface_dipole_eV": "How far joining raises the film's levels against the substrate's, from where a common vacuum level puts them."}, "search": ["the learned potential PET-MAD, with D3's dispersion, relaxed 64 placings of 2 pairs of endings, and has a work of separation of 0.74 J/m² for this one", "CaCO₃(0001) is made neutral by a partly filled outer plane, and ends, before relaxing and in 2 cells of its face, in CO₃, Ca₂ at 1.4 Å, C₂O₆ at 2.8 Å", "CaF₂ ends, before relaxing and in one cell of its face, in F, Ca at 0.8 Å, F at 1.6 Å"], "other_endings": ["in the same DFT with CaCO₃ ending in Ca, C₂O₆ at 1.4 Å, Ca₂ at 2.8 Å, which ranks 0.31 J/m² behind: valence offset −2.72 eV, conduction offset −0.36 eV, dipole +0.28 eV and work of separation 0.53 J/m², with a bare ionisation energy of 6.80 eV for CaCO₃ and F–Ca nearest across (its joined cell's furthest atom, of O, moved 1.49 Å; less sure, for a rearranged joined cell and a rearranged bare slab)"], "bonding": "shortest distance across 2.23 Å (F–Ca, the film's atom first); contacts within 1.17 times their covalent radii and 0.7 Å of both atoms' shortest: F–Ca 5.8 per nm² at 2.23–2.51 Å, Ca–O 5.8 per nm² at 2.27–2.46 Å, Ca–C 2.3 per nm² at 2.82–2.94 Å", "structure": {"cell_A": [[-10.013, 0.0, 0.0], [5.006, -8.671, 0.0], [0.0, 0.0, 51.2]], "symbols": "C O O O Ca Ca C O O O C O O O Ca Ca C O O O C O O O Ca Ca C O O O C O O O Ca Ca C O O O C O O O Ca Ca C O O O C O O O Ca Ca C O O O C O O O Ca Ca O O C O C O O O Ca Ca C O O O C O O O Ca Ca C O O O C O O O Ca Ca C O O O C O O O Ca Ca C O O O C O O O Ca Ca C O O O C O O O Ca Ca C O O O C O O O Ca Ca O O C O F Ca F F Ca F F Ca F F Ca F F Ca F F Ca F F Ca F F Ca F F Ca F F Ca F F Ca F F Ca F F Ca F F Ca F F Ca F F Ca F F Ca F F Ca F F Ca F F Ca F F Ca F F Ca F F Ca F F Ca F F Ca F F Ca F F Ca F F Ca F F Ca F F Ca F F Ca F F Ca F F Ca F F Ca F F Ca F F Ca F F Ca F F Ca F F Ca F F Ca F F Ca F F Ca F", "substrate_atoms": 140, "positions_from_the_learned_potential_A": [[-4.98, -3.11, 6.73], [-3.79, -2.66, 6.64], [-5.22, -4.38, 6.75], [-3.48, -6.64, 6.92], [-2.85, -4.54, 7.69], [-7.19, -4.1, 7.95], [-5.07, -5.79, 9.42], [0.71, -4.65, 8.89], [-6.34, -5.82, 9.22], [-1.94, -2.55, 9.07], [-2.51, -1.39, 9.06], [-4.44, -4.68, 9.43], [-1.27, -5.61, 9.24], [-4.44, -6.89, 9.58], [-0.07, -2.97, 10.55], [-4.93, -2.81, 10.7], [-2.5, -4.34, 12.06], [-0.65, -1.12, 12.06], [-1.21, -4.34, 12.06], [-5.65, -7.55, 12.06], [-7.51, -4.34, 12.06], [-3.15, -5.45, 12.06], [-6.22, -4.34, 12.06], [-3.15, -3.22, 12.06], [-2.5, -1.45, 13.46], [-5.01, -5.78, 13.46], [-5.01, -2.89, 14.85], [0.65, -1.77, 14.85], [-3.79, -7.23, 14.85], [0.65, -4.01, 14.85], [0.0, -2.89, 14.85], [-1.86, -6.11, 14.85], [-1.29, -2.89, 14.85], [-4.36, -4.01, 14.85], [-7.51, -4.34, 16.25], [-2.5, -4.34, 16.25], [-2.5, -1.45, 17.65], [-5.65, -6.9, 17.65], [-1.21, -1.45, 17.65], [-5.65, -4.66, 17.65], [-5.01, -5.78, 17.65], [-3.15, -2.56, 17.65], [-3.72, -5.78, 17.65], [-0.65, -4.66, 17.65], [0.0, -2.89, 19.05], [-5.01, -2.89, 19.05], [-2.48, -4.3, 20.42], [-4.47, -7.53, 20.33], [-3.76, -4.36, 20.45], [-6.83, -5.44, 20.49], [2.51, -4.35, 20.46], [-1.87, -3.17, 20.55], [1.22, -4.37, 20.48], [-1.77, -5.36, 20.24], [-4.94, -5.87, 21.95], [-2.58, -1.42, 21.98], [0.05, -2.79, 23.33], [-5.74, -4.05, 23.2], [1.31, -2.69, 23.11], [-2.63, -5.94, 22.78], [-4.99, -3.02, 23.18], [-0.44, -3.97, 23.52], [-3.72, -3.09, 23.33], [-0.7, -1.75, 23.36], [2.2, -4.31, 24.6], [-2.36, -4.55, 24.78], [-4.33, -4.27, 26.03], [-4.3, -6.16, 24.88], [-4.96, -5.29, 25.56], [-6.22, -5.44, 25.79], [-2.48, -7.44, 6.73], [-1.29, -7.0, 6.64], [-7.72, -0.04, 6.75], [-5.99, -2.31, 6.92], [-5.35, -0.2, 7.69], [-4.69, -8.44, 7.95], [-7.57, -1.45, 9.42], [-1.8, -0.31, 8.89], [-8.85, -1.48, 9.22], [0.56, -6.88, 9.07], [-0.0, -5.73, 9.06], [-6.94, -0.34, 9.43], [-3.78, -1.27, 9.24], [-6.94, -2.56, 9.58], [2.43, -7.31, 10.55], [-2.43, -7.15, 10.7], [-5.01, -0.0, 12.06], [1.86, -5.45, 12.06], [-3.72, -0.0, 12.06], [-8.16, -3.22, 12.06], [-10.01, -0.0, 12.06], [-5.65, -1.12, 12.06], [-8.72, -0.0, 12.06], [-0.65, -7.55, 12.06], [0.0, -5.78, 13.46], [-7.51, -1.45, 13.46], [-2.5, -7.23, 14.85], [3.15, -6.11, 14.85], [-6.3, -2.89, 14.85], [3.15, -8.34, 14.85], [2.5, -7.23, 14.85], [-4.36, -1.77, 14.85], [1.21, -7.23, 14.85], [-1.86, -8.34, 14.85], [-10.01, -0.0, 16.25], [-5.01, -0.0, 16.25], [0.0, -5.78, 17.65], [-8.16, -2.56, 17.65], [1.29, -5.78, 17.65], [-8.16, -0.33, 17.65], [-7.51, -1.45, 17.65], [-0.65, -6.9, 17.65], [-6.22, -1.45, 17.65], [-3.15, -0.33, 17.65], [2.5, -7.23, 19.05], [-2.5, -7.23, 19.05], [0.05, -8.63, 20.43], [-6.89, -3.22, 20.39], [-1.24, -8.63, 20.38], [-9.35, -1.08, 20.39], [-0.04, -0.0, 20.39], [0.69, -7.52, 20.53], [-1.32, -0.08, 20.44], [-4.31, -1.07, 20.39], [-7.47, -1.39, 21.72], [-0.1, -5.74, 21.89], [2.36, -7.32, 23.35], [-3.29, -8.07, 22.89], [3.63, -7.36, 23.15], [-5.52, -1.85, 22.96], [-2.37, -7.18, 22.97], [1.74, -8.43, 23.58], [-1.15, -7.51, 23.2], [1.73, -6.21, 23.31], [-4.88, -8.47, 24.57], [-5.3, -0.36, 24.64], [-7.67, -0.27, 25.63], [-6.71, -2.27, 25.61], [-7.78, -1.56, 25.69], [1.08, -2.09, 25.82], [-2.95, -4.64, 44.56], [-1.52, -2.99, 43.73], [-3.66, -2.58, 42.91], [-1.52, -3.0, 41.37], [-3.67, -2.58, 40.57], [-2.95, -4.65, 39.75], [-3.67, -2.58, 38.19], [-2.95, -4.65, 37.38], [-1.52, -3.0, 36.57], [-2.95, -4.65, 35.01], [-1.52, -3.0, 34.2], [-3.67, -2.58, 33.39], [-1.56, -2.98, 31.82], [-3.69, -2.57, 31.05], [-3.03, -4.67, 30.28], [-3.55, -2.5, 28.63], [-3.11, -4.63, 28.0], [-1.72, -3.1, 26.67], [0.63, -3.4, 44.56], [-7.96, -1.75, 43.73], [-0.09, -1.34, 42.91], [-7.96, -1.76, 41.37], [-0.09, -1.35, 40.57], [0.63, -3.41, 39.75], [-0.09, -1.34, 38.19], [0.62, -3.41, 37.38], [-7.96, -1.76, 36.57], [0.63, -3.41, 35.01], [-7.96, -1.76, 34.2], [-0.09, -1.34, 33.39], [-7.92, -1.78, 31.78], [-0.1, -1.36, 31.05], [0.57, -3.34, 30.23], [-0.24, -1.38, 28.6], [0.46, -3.42, 27.79], [-7.79, -2.12, 28.31], [-2.23, -0.93, 44.56], [4.2, -7.95, 43.73], [2.06, -7.53, 42.91], [4.2, -7.95, 41.37], [2.05, -7.54, 40.57], [-2.23, -0.93, 39.75], [2.06, -7.54, 38.19], [-2.24, -0.93, 37.38], [4.2, -7.95, 36.57], [-2.23, -0.93, 35.01], [4.2, -7.95, 34.2], [2.05, -7.54, 33.39], [4.22, -7.99, 31.85], [2.04, -7.55, 31.05], [-2.25, -0.88, 30.19], [2.0, -7.69, 28.37], [-2.23, -1.0, 27.71], [4.32, -8.25, 26.69], [-5.81, -2.16, 44.56], [-4.38, -0.52, 43.73], [-6.53, -0.1, 42.91], [-4.38, -0.52, 41.37], [-6.53, -0.11, 40.57], [-5.81, -2.17, 39.75], [-6.53, -0.11, 38.19], [-5.81, -2.17, 37.38], [-4.38, -0.52, 36.57], [-5.81, -2.17, 35.01], [-4.38, -0.52, 34.2], [-6.53, -0.1, 33.39], [-4.39, -0.5, 31.84], [-6.51, -0.09, 31.04], [-5.76, -2.04, 30.15], [-1.35, -8.52, 28.31], [-5.64, -2.1, 27.84], [-4.26, -0.63, 26.58], [-3.66, -8.36, 44.56], [-2.23, -6.71, 43.73], [-4.38, -6.3, 42.91], [-2.23, -6.71, 41.37], [-4.38, -6.3, 40.57], [-3.67, -8.36, 39.75], [-4.38, -6.3, 38.19], [-3.67, -8.36, 37.38], [-2.24, -6.71, 36.57], [-3.67, -8.36, 35.01], [-2.24, -6.71, 34.2], [-4.38, -6.3, 33.39], [-2.22, -6.72, 31.82], [-4.37, -6.32, 31.09], [-3.63, -8.39, 30.18], [-4.25, -6.55, 28.41], [-3.59, -8.63, 27.92], [-1.85, -6.02, 26.51], [-6.53, -5.88, 44.56], [-5.09, -4.23, 43.73], [-7.24, -3.82, 42.91], [-5.09, -4.23, 41.37], [-7.24, -3.82, 40.57], [-6.53, -5.89, 39.75], [-7.24, -3.82, 38.19], [-6.53, -5.89, 37.38], [-5.1, -4.23, 36.57], [-6.53, -5.89, 35.01], [-5.1, -4.23, 34.2], [-7.24, -3.82, 33.39], [-5.16, -4.22, 31.78], [-7.24, -3.85, 30.8], [-6.44, -6.09, 30.23], [1.71, -5.06, 28.7], [-6.47, -6.1, 27.97], [-5.56, -4.19, 28.59], [-0.09, -7.12, 44.56], [1.34, -5.47, 43.73], [-0.8, -5.06, 42.91], [1.34, -5.47, 41.37], [-0.81, -5.06, 40.57], [-0.09, -7.13, 39.75], [-0.8, -5.06, 38.19], [-0.09, -7.12, 37.38], [1.34, -5.47, 36.57], [-0.09, -7.12, 35.01], [1.34, -5.47, 34.2], [-0.81, -5.06, 33.39], [1.38, -5.46, 31.79], [-0.78, -5.02, 31.06], [-0.07, -7.08, 30.17], [-1.0, -4.9, 28.74], [-0.01, -6.7, 27.86], [0.86, -5.17, 26.25]], "relaxed_positions_A": [[-4.98, -3.11, 6.73], [-3.79, -2.66, 6.64], [-5.22, -4.38, 6.75], [-3.48, -6.64, 6.92], [-2.85, -4.54, 7.69], [-7.19, -4.1, 7.95], [-5.07, -5.79, 9.42], [0.71, -4.65, 8.89], [-6.34, -5.82, 9.22], [-1.94, -2.55, 9.07], [-2.51, -1.39, 9.06], [-4.44, -4.68, 9.43], [-1.27, -5.61, 9.24], [-4.44, -6.89, 9.58], [-0.07, -2.97, 10.55], [-4.93, -2.81, 10.7], [-2.5, -4.34, 12.06], [-0.65, -1.12, 12.06], [-1.21, -4.34, 12.06], [-5.65, -7.55, 12.06], [-7.51, -4.34, 12.06], [-3.15, -5.45, 12.06], [-6.22, -4.34, 12.06], [-3.15, -3.22, 12.06], [-2.5, -1.45, 13.46], [-5.01, -5.78, 13.46], [-5.01, -2.89, 14.85], [0.65, -1.77, 14.85], [-3.79, -7.23, 14.85], [0.65, -4.01, 14.85], [0.0, -2.89, 14.85], [-1.86, -6.11, 14.85], [-1.29, -2.89, 14.85], [-4.36, -4.01, 14.85], [-7.51, -4.34, 16.25], [-2.5, -4.34, 16.25], [-2.5, -1.45, 17.65], [-5.65, -6.9, 17.65], [-1.21, -1.45, 17.65], [-5.65, -4.66, 17.65], [-5.01, -5.78, 17.65], [-3.15, -2.56, 17.65], [-3.72, -5.78, 17.65], [-0.65, -4.66, 17.65], [0.0, -2.89, 19.05], [-5.01, -2.89, 19.05], [-2.48, -4.3, 20.43], [-4.47, -7.53, 20.32], [-3.76, -4.34, 20.46], [-6.83, -5.44, 20.49], [2.51, -4.35, 20.46], [-1.85, -3.18, 20.58], [1.22, -4.36, 20.5], [-1.78, -5.37, 20.25], [-4.95, -5.86, 21.91], [-2.58, -1.42, 21.96], [0.05, -2.77, 23.36], [-5.73, -4.06, 23.21], [1.31, -2.63, 23.16], [-2.65, -5.93, 22.79], [-5.0, -3.02, 23.18], [-0.4, -3.97, 23.54], [-3.72, -3.08, 23.34], [-0.72, -1.75, 23.4], [2.21, -4.31, 24.57], [-2.37, -4.55, 24.74], [-4.33, -4.24, 26.04], [-4.29, -6.15, 24.92], [-4.95, -5.27, 25.56], [-6.21, -5.41, 25.79], [-2.48, -7.44, 6.73], [-1.29, -7.0, 6.64], [-7.72, -0.04, 6.75], [-5.99, -2.31, 6.92], [-5.35, -0.2, 7.69], [-4.69, -8.44, 7.95], [-7.57, -1.45, 9.42], [-1.8, -0.31, 8.89], [-8.85, -1.48, 9.22], [0.56, -6.88, 9.07], [-0.0, -5.73, 9.06], [-6.94, -0.34, 9.43], [-3.78, -1.27, 9.24], [-6.94, -2.56, 9.58], [2.43, -7.31, 10.55], [-2.43, -7.15, 10.7], [-5.01, 0.0, 12.06], [1.86, -5.45, 12.06], [-3.72, 0.0, 12.06], [-8.16, -3.22, 12.06], [-10.01, 0.0, 12.06], [-5.65, -1.12, 12.06], [-8.72, 0.0, 12.06], [-0.65, -7.55, 12.06], [0.0, -5.78, 13.46], [-7.51, -1.45, 13.46], [-2.5, -7.23, 14.85], [3.15, -6.11, 14.85], [-6.3, -2.89, 14.85], [3.15, -8.34, 14.85], [2.5, -7.23, 14.85], [-4.36, -1.77, 14.85], [1.21, -7.23, 14.85], [-1.86, -8.34, 14.85], [-10.01, 0.0, 16.25], [-5.01, 0.0, 16.25], [0.0, -5.78, 17.65], [-8.16, -2.56, 17.65], [1.29, -5.78, 17.65], [-8.16, -0.33, 17.65], [-7.51, -1.45, 17.65], [-0.65, -6.9, 17.65], [-6.22, -1.45, 17.65], [-3.15, -0.33, 17.65], [2.5, -7.23, 19.05], [-2.5, -7.23, 19.05], [0.06, -8.63, 20.45], [-6.89, -3.22, 20.4], [-1.23, -8.6, 20.41], [-9.36, -1.08, 20.4], [-0.05, -0.0, 20.39], [0.7, -7.52, 20.56], [-1.33, -0.07, 20.45], [-4.32, -1.07, 20.4], [-7.47, -1.39, 21.7], [-0.1, -5.73, 21.87], [2.37, -7.32, 23.35], [-3.28, -8.07, 22.89], [3.64, -7.34, 23.15], [-5.53, -1.86, 22.97], [-2.37, -7.17, 22.98], [1.75, -8.43, 23.58], [-1.15, -7.48, 23.22], [1.73, -6.21, 23.31], [-4.87, -8.47, 24.55], [-5.29, -0.36, 24.61], [-7.64, -0.25, 25.64], [-6.74, -2.28, 25.61], [-7.78, -1.53, 25.7], [1.06, -2.02, 25.86], [-2.94, -4.65, 44.52], [-1.51, -3.0, 43.68], [-3.66, -2.58, 42.87], [-1.51, -3.0, 41.32], [-3.66, -2.59, 40.52], [-2.94, -4.65, 39.71], [-3.66, -2.59, 38.14], [-2.94, -4.65, 37.33], [-1.51, -3.0, 36.52], [-2.94, -4.65, 34.96], [-1.51, -3.0, 34.15], [-3.66, -2.59, 33.34], [-1.55, -2.98, 31.8], [-3.68, -2.57, 31.0], [-3.01, -4.67, 30.25], [-3.55, -2.5, 28.6], [-3.08, -4.63, 27.98], [-1.69, -3.1, 26.67], [0.64, -3.41, 44.52], [-7.95, -1.76, 43.68], [-0.08, -1.34, 42.87], [-7.95, -1.76, 41.32], [-0.08, -1.35, 40.52], [0.63, -3.41, 39.71], [-0.08, -1.35, 38.14], [0.63, -3.41, 37.33], [-7.95, -1.76, 36.52], [0.63, -3.41, 34.96], [-7.95, -1.76, 34.15], [-0.08, -1.35, 33.34], [-7.91, -1.77, 31.75], [-0.09, -1.35, 31.0], [0.57, -3.35, 30.22], [-0.24, -1.37, 28.59], [0.47, -3.42, 27.77], [-7.78, -2.13, 28.33], [-2.23, -0.93, 44.52], [4.21, -7.95, 43.68], [2.07, -7.54, 42.87], [4.21, -7.95, 41.32], [2.06, -7.54, 40.52], [-2.23, -0.93, 39.71], [2.06, -7.54, 38.14], [-2.23, -0.93, 37.33], [4.21, -7.95, 36.52], [-2.23, -0.93, 34.96], [4.21, -7.95, 34.15], [2.06, -7.54, 33.34], [4.23, -7.99, 31.83], [2.05, -7.55, 31.0], [-2.25, -0.89, 30.17], [2.01, -7.69, 28.37], [-2.23, -1.0, 27.67], [4.32, -8.23, 26.68], [-5.8, -2.17, 44.52], [-4.37, -0.52, 43.68], [-6.52, -0.1, 42.87], [-4.37, -0.52, 41.32], [-6.52, -0.11, 40.52], [-5.8, -2.17, 39.71], [-6.52, -0.11, 38.14], [-5.8, -2.17, 37.33], [-4.37, -0.52, 36.52], [-5.8, -2.17, 34.96], [-4.37, -0.52, 34.15], [-6.52, -0.11, 33.34], [-4.38, -0.5, 31.81], [-6.5, -0.1, 30.98], [-5.75, -2.04, 30.13], [-1.36, -8.52, 28.34], [-5.64, -2.13, 27.8], [-4.29, -0.61, 26.59], [-3.66, -8.36, 44.52], [-2.23, -6.71, 43.68], [-4.37, -6.3, 42.87], [-2.23, -6.71, 41.32], [-4.37, -6.3, 40.52], [-3.66, -8.37, 39.71], [-4.37, -6.3, 38.14], [-3.66, -8.37, 37.33], [-2.23, -6.71, 36.52], [-3.66, -8.37, 34.96], [-2.23, -6.71, 34.15], [-4.37, -6.3, 33.34], [-2.21, -6.72, 31.79], [-4.36, -6.32, 31.04], [-3.63, -8.4, 30.16], [-4.24, -6.54, 28.41], [-3.6, -8.63, 27.89], [-1.85, -6.02, 26.51], [-6.52, -5.88, 44.52], [-5.09, -4.23, 43.68], [-7.23, -3.82, 42.87], [-5.09, -4.24, 41.32], [-7.24, -3.83, 40.52], [-6.52, -5.89, 39.71], [-7.23, -3.82, 38.14], [-6.52, -5.89, 37.33], [-5.09, -4.24, 36.52], [-6.52, -5.89, 34.96], [-5.09, -4.24, 34.15], [-7.23, -3.82, 33.34], [-5.15, -4.23, 31.75], [-7.23, -3.85, 30.72], [-6.43, -6.1, 30.21], [1.73, -5.06, 28.71], [-6.47, -6.1, 27.94], [-5.56, -4.19, 28.61], [-0.08, -7.12, 44.52], [1.35, -5.47, 43.68], [-0.8, -5.06, 42.87], [1.35, -5.48, 41.32], [-0.8, -5.07, 40.52], [-0.08, -7.13, 39.71], [-0.8, -5.06, 38.14], [-0.08, -7.13, 37.33], [1.35, -5.48, 36.52], [-0.08, -7.13, 34.96], [1.35, -5.48, 34.15], [-0.8, -5.06, 33.34], [1.38, -5.46, 31.76], [-0.77, -5.03, 31.02], [-0.06, -7.08, 30.14], [-0.97, -4.91, 28.72], [-0.0, -6.73, 27.82], [0.9, -5.17, 26.26]], "largest_force_eV_per_A": 0.165}, "notes_on_the_results": {"warnings": ["CaCO₃'s bare levels, and so the dipole, are those of its partly filled plane, and may be far from a real surface's. So may the line-up, where the crystals hardly bond.", "The joined cell has rearranged, moving an atom of O in CaCO₃ by 1.4 Å and an atom of F in CaF₂ by 1.7 Å, and another search could end elsewhere."]}, "run_times": ["structure search with the learned potential PET-MAD and D3 (266 atoms): 1,355 s on 16 vCPUs (Intel Xeon).", "r²SCAN+rVV10 potentials and edges of a bulk crystal in our DFT code, 2 runs (3 to 10 atoms): 9 to 12 s each on 16 vCPUs (Intel Xeon).", "HSE06 band edges of a bulk crystal in our DFT code, 2 runs (3 to 10 atoms): 5 to 6 s each on 16 vCPUs (AMD EPYC, Intel Xeon).", "r²SCAN+rVV10 relaxation of a slab in our DFT code, 5 runs (126 to 266 atoms): 94 to 2,821 s each on 16 vCPUs (AMD EPYC, Intel Xeon).", "r²SCAN+rVV10 single point of a slab in our DFT code, 2 runs (266 atoms): 340 to 350 s each on 60 vCPUs (AMD EPYC, Intel Xeon).", "r²SCAN+rVV10 single point of a slab in our DFT code, 3 runs (126 to 140 atoms): 148 to 343 s each on 16 vCPUs (AMD EPYC, Intel Xeon)."]}